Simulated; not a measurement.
{"formula": "CaHf4(PO4)6", "space_group": "R-3", "property": "lattice thermal conductivity", "of": {"temperature_K": 300}, "method": {"name": "the phonons' Boltzmann equation with three-phonon, four-phonon and isotope scattering, and wave-like tunnelling between branches, on forces from r²SCAN", "program": "The DFT code, and phono3py 4.13, with our own scripts for the force constants, the four-phonon rates and the isotopes' scattering", "known_error": "In our test of r²SCAN near 300 K on 44 crystals that are bonded in three dimensions, it lay typically 13% above single crystals' measured values and 50% above polycrystals', and one in ten was off by a factor of 2. Our first tests had four-phonon rates from the quartic constants alone. With this record's method, on r²SCAN's or r²SCAN+rVV10's forces from the DFT code, 68 crystals' conductivities near 300 K lay a median of 12% above their measured values, and missed them by a factor of 1.3 on average. Most of those have no molecular ion."}, "notes": ["The crystal is taken as perfectly ordered, and any mixing of its elements on one kind of site, as in a solid solution, would usually lower the conductivity, and greatly if their masses differ widely.", "The conductivity is a mean over directions, for the perfect lattice as it is at 0 K, whether or not that survives to this temperature.", "The force constants were fitted to the forces in 48 randomly displaced supercells, with Born charges found by perturbation theory with r²SCAN.", "The strongest bonds set the cubic forces' share, which says little of a loosely held atom.", "The carriers' medians are weighted by the heat that each mode carries, and that of the free path needn't be the product of the other two. These medians follow whichever modes still carry the heat, so more scattering can raise them.", "Branches are counted from the lowest at each wavevector.", "The phonons' mesh has 225 wavevectors, and a listed mode's share of the heat is that of all its equivalent wavevectors together. The modes nearest Γ also stand for the longer waves that the mesh misses, so their shares, and those of the lowest frequencies, depend on the mesh.", "Tunnelling between branches is in the conductivity, and is left out of the shares of the heat and of the medians.", "An element's sites are numbered in the order in which the structure lists them.", "Wavevectors q are in the reciprocal axes of the conventional cell.", "The values leave out spin–orbit coupling.", "The remaining notes are on the crystal's structure and ground state.", "The gap in r²SCAN is typically 20 to 30% too narrow, by our tests."], "values": {"conductivity_W_per_m_K": null, "conductivity_by_axis_W_per_m_K": {"a": null, "b": null, "c": 1.2}, "isotopically_pure_conductivity_W_per_m_K": null, "conductivity_in_100_nm_grains_W_per_m_K": 1.2, "conductivity_by_axis_within_one_100_nm_grain_W_per_m_K": {"a": null, "b": null, "c": 1.0}, "frequency_below_which_heat_is_carried_in_100_nm_grains_cm-1": {"50%": 55, "90%": 177}, "percent_of_heat_by_the_lowest_three_branches_in_100_nm_grains": 51, "lattice_thermal_diffusivity_mm2_per_s": null, "isochoric_heat_capacity_MJ_per_m3_K": 1.89, "heat_carriers": null, "frequency_below_which_heat_is_carried_cm-1": {"50%": 49, "90%": 156}, "percent_of_heat_by_frequency_cm-1": {"0 to 50": 53, "50 to 100": 27, "100 to 150": 9, "150 to 200": 4, "200 to 250": 1, "250 to 300": 1, "over 300": 4}, "percent_of_heat_by_branch": {"1": 26, "2": 21, "3": 12, "4": 4, "5": 4, "6": 3, "7 to 105": 30}, "modes_that_carry_the_most_heat": [{"branch": 1, "at": "q = (1/5, 0, 0)", "equivalent_wavevectors": 6, "frequency_cm-1": 30, "speed_km_per_s": 3.5, "lifetime_ps": 17, "percent_of_heat": 9.4}, {"branch": 2, "at": "q = (1/5, 0, 0)", "equivalent_wavevectors": 6, "frequency_cm-1": 32, "speed_km_per_s": 3.3, "lifetime_ps": 10, "percent_of_heat": 5.0}, {"branch": 2, "at": "q = (0, 1/5, 1/3)", "equivalent_wavevectors": 6, "frequency_cm-1": 31, "speed_km_per_s": 2.8, "lifetime_ps": 16, "percent_of_heat": 4.6}, {"branch": 1, "at": "q = (1/5, 0, 1/3)", "equivalent_wavevectors": 6, "frequency_cm-1": 31, "speed_km_per_s": 3.6, "lifetime_ps": 9.4, "percent_of_heat": 4.4}, {"branch": 3, "at": "q = (1/5, 0, 0)", "equivalent_wavevectors": 6, "frequency_cm-1": 49, "speed_km_per_s": 5.0, "lifetime_ps": 3.9, "percent_of_heat": 4.4}, {"branch": 2, "at": "q = (1/5, 0, 1/3)", "equivalent_wavevectors": 6, "frequency_cm-1": 38, "speed_km_per_s": 3.5, "lifetime_ps": 9.9, "percent_of_heat": 4.4}, {"branch": 1, "at": "q = (0, 1/5, 1/3)", "equivalent_wavevectors": 6, "frequency_cm-1": 29, "speed_km_per_s": 3.3, "lifetime_ps": 11, "percent_of_heat": 4.3}, {"branch": 3, "at": "q = (0, 0, 1/3)", "equivalent_wavevectors": 2, "frequency_cm-1": 27, "speed_km_per_s": 5.3, "lifetime_ps": 14, "percent_of_heat": 2.9}], "heat_capacity_weighted_anharmonic_linewidth_percent_of_frequency": 3.2, "cubic_forces_at_classical_thermal_displacements_percent_of_harmonic": 13, "four_phonon_percent_of_heat_carrying_phonons_scattering": null, "tunnelling_percent_of_conductivity": null}, "structure": {"cell": {"a": 8.798, "c": 22.595}, "sites": [["Ca", "3a", 0, 0, 0], ["Hf", "6c", 0, 0, 0.1482], ["Hf", "6c", 0, 0, 0.3602], ["P", "18f", 0.0096, 0.2923, 0.7474], ["O", "18f", 0.0064, 0.1958, 0.8043], ["O", "18f", 0.0097, 0.8282, 0.9162], ["O", "18f", 0.0438, 0.2131, 0.4088], ["O", "18f", 0.0456, 0.2099, 0.6938]], "relaxed_in": "r²SCAN", "starting_structure": "a guess, made by putting other elements into another crystal's structure, and relaxing or resizing it with learned potentials"}, "ground_state": {"method": "r²SCAN", "program": "dft", "energy_above_hull_meV_per_atom": 0, "magnetic_order": "none"}, "notes_on_the_results": {"notes": ["The isotopes' scattering is by Tamura's formula, with each atom's density of modes from our own sum over 9,523 wavevectors, in place of phono3py's widths.", "The four-phonon rates are our own sum of the golden rule. Beside the quartic constants, their amplitude has the cubic ones in second order, which cancel much of the quartic term where stiff bonds swing.", "Resonances, which the three-phonon rates already count, are subtracted from the four-phonon ones, and a rate that then falls below zero is set to zero.", "The values along a and b aren't settled, since in the relaxation-time approximation they change by 37% between a coarser mesh of phonons and this one.", "The bulk crystal's mean conductivity isn't settled, since in the relaxation-time approximation it changes by 25% between a coarser mesh of phonons and this one. That goes for the figures that rest on it too, and the value in grains and the shares of the heat are only rough.", "The conductivity along c may not be converged, since the mesh of phonons has no more wavevectors along c than the coarser one that checks it.", "The conductivity would be 12% higher without four-phonon scattering, and 1% lower in the relaxation-time approximation.", "Our own correction for the longest sound waves, which phono3py's mesh samples poorly, gives 11% of the conductivity.", "The grains' walls are taken to scatter every phonon. The conductivity in grains includes 0.42 W/(m K) of tunnelling, which was calculated again with the walls' scattering added to the modes' widths. The values by axis within one grain include tunnelling.", "Tunnelling isn't calculated again for the mean values without four-phonon scattering and with one isotope of each element, but is held at 0.42 W/(m K).", "By the fitted force constants, the lowest optical mode at Γ is 60 cm⁻¹, with 75% of its kinetic energy on O (38% on O4 and 19% on O1) and 21% on Hf (13% on Hf2); and the lowest mode of the waves that double the cell, at q = (1/2, 0, 1/2), is 44 cm⁻¹, with 50% of its kinetic energy on O (16% on O4 and 14% on O1) and 35% on Hf (25% on Hf2). A mode can be low because its atoms are heavy, so these shares needn't show which atom is held most loosely.", "A separate calculation of its harmonic spectrum, by frozen waves, found no imaginary mode at its own wavevectors."]}, "run_times": {"this_property": ["Drawing of randomly displaced supercells: 4 s on 4 vCPUs (AMD EPYC).", "r²SCAN single point, 52 runs: from 9 s (105 atoms, 2 k-points) to 47 s (175 atoms, 4 k-points) on 16 vCPUs (AMD EPYC), summing to 21 min.", "r²SCAN DFPT permittivity and Born charges with their ground state (35 atoms, 25 k-points, further k-points of its own for the field's response): 26 s on 16 vCPUs (AMD EPYC).", "phono3py and our own script, phonon Boltzmann transport with three-phonon scattering and randomly sampled four-phonon processes, after a fit of force constants to given forces (35 atoms, 225 three-phonon q-points): 17 min on 16 vCPUs (AMD EPYC).", "Together these used 10 vCPU-hours."]}}